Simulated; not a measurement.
{"subject": "Segregation of Zr to the Σ5 (310)[001] symmetric tilt boundary of Mo (bcc)", "series": ["Guests at the Σ5 (310)[001] symmetric tilt boundary of Mo (bcc), in which the guest changes", "Zr at the grain boundaries of Mo (bcc), in which the boundary changes", "Zr at the Σ5 (310)[001] symmetric tilt boundary of bcc metals, in which the host changes"], "method": "Plane-wave PAW r²SCAN, at a cutoff of 450 eV, with no spin–orbit coupling, zero-point energy or entropy. The periodic cell has 130 sites and one guest for every 0.78 nm² of the boundary, 9.3 Å from its images. Its size is fixed, and its second boundary, whose atoms are held, is 13.2 Å away. The learned potential PET-MAD proposed forms at the boundary from 19 starts. r²SCAN relaxed 4 of those forms, mostly the likeliest to be lowest. The perfect crystal, in a cell of 128 sites, was searched likewise. The starts had the guest both on sites and in holes, and an atom that it replaces goes to the perfect crystal. A guest beside a vacancy wasn't tried, and a large one may lie lower there. Relaxations ran to 0.015 eV/Å, looser than the program's default, on 5 k-points with a Gaussian smearing of 0.25 eV. Each energy is a single point on 26 k-points, at a smearing of 0.15 eV, with a search for lower electronic states, extrapolated to no smearing. In those the program solves a few k-points and interpolates to the rest, which isn't its default, and the search's trials take a coarser mesh. The other cells' meshes are about as dense. The other methods are such single points on r²SCAN's lowest structures, scaled to their own volume of Mo: PBEsol (300 eV, lengths × 0.9932) and RPBE (300 eV, lengths × 1.008). Neighbours are an element's atoms up to 1.25 times as far as its nearest. A segregation energy is a form's energy less that of the guest's lowest form in the perfect crystal, so a negative one means that the boundary binds it. Whether the guest would dissolve or precipitate isn't tested.", "known_errors": "In our tests on 14 cases in metals, twice the area moved the lowest segregation energy by 0.04 eV on average (6% of the mean size, and at most 0.20 eV), and the change in the work of separation by 0.05 eV on average (5% of the mean size, and at most 0.39 eV). Harder searches on other potentials found a form over 0.05 eV lower, in the bulk or at the boundary, in none of 40 random cases, and on the faces in 1 of 40.", "lab_check": "This sort missed its lab check, of segregation energies in metals. Differences between guests' enthalpies in one metal were off by 0.43 eV, or 139% of their measured size. The median of three of our higher-energy boundaries stood for a polycrystal. Ours is the lowest site's energy at 0 K, while a measurement is made hot, and averages over many sites.", "clean_boundary": {"method": "r²SCAN", "crystal": "bcc", "sigma": 5, "disorientation_deg": 36.87, "energy_J_m2": 1.835, "excess_volume_A": 0.24, "work_of_separation_J_m2": 4.91, "roomiest_hole_radius_A": 2.19, "roomiest_hole_radius_in_the_bulk_A": 1.76, "repeat_in_coincidence_cells": 1, "found_by": "A search of 1,734 trials on interatomic potentials, ranked by the learned PET-MAD, varied the grains' slide, the boundary's number of atoms and its repeat, at the crystal's composition. r²SCAN relaxed the lowest candidates, and this is the lowest of those that ended soundly, or the simplest that ties with it."}, "in_the_perfect_crystal": [{"form": "in place of Mo", "r²SCAN": {"site_without_the_guest": {"neighbours": "14 Mo at a mean 2.91 Å", "Voronoi_volume_A3": 15.6}, "guest_to_neighbours_A": {"Mo": [2.78, 2.78, 2.78, 2.78, 2.78, 2.78, 2.78, 2.78, 3.17, 3.17, 3.17, 3.17, 3.17, 3.17]}, "guest_Voronoi_volume_A3": 16.4, "largest_move_of_the_host_A": 0.05, "guest_Bader_charge_e": 1.2}}], "at_the_boundary": [{"form": "in place of Mo, on the plane (the roomiest site)", "such_places_per_nm2": 6.37, "r²SCAN": {"site_without_the_guest": {"neighbours": "12 Mo at a mean 2.95 Å", "Voronoi_volume_A3": 17.3}, "guest_to_neighbours_A": {"Mo": [2.71, 2.71, 2.79, 2.79, 3.01, 3.01, 3.15, 3.15, 3.15, 3.15, 3.19, 3.19, 3.34, 3.34]}, "guest_Voronoi_volume_A3": 18.5, "largest_move_of_the_host_A": 0.11, "guest_Bader_charge_e": 1.21, "segregation_energy_eV": -0.47}}, {"form": "in place of Mo, 1.2 Å from the plane", "such_places_per_nm2": 12.74, "r²SCAN": {"site_without_the_guest": {"neighbours": "11 Mo at a mean 2.87 Å", "Voronoi_volume_A3": 16.4}, "guest_to_neighbours_A": {"Mo": [2.58, 2.7, 2.76, 2.77, 2.83, 2.91, 3.12, 3.16, 3.18, 3.18]}, "guest_Voronoi_volume_A3": 17.8, "largest_move_of_the_host_A": 0.14, "guest_Bader_charge_e": 1.15, "segregation_energy_eV": -0.11}}, {"form": "in place of Mo, 2.1 Å from the plane", "such_places_per_nm2": 12.74, "r²SCAN": {"site_without_the_guest": {"neighbours": "13 Mo at a mean 2.90 Å", "Voronoi_volume_A3": 16.0}, "guest_to_neighbours_A": {"Mo": [2.7, 2.72, 2.79, 2.8, 2.81, 2.84, 2.86, 3.01, 3.16, 3.16, 3.18, 3.2, 3.25]}, "guest_Voronoi_volume_A3": 17.3, "largest_move_of_the_host_A": 0.14, "guest_Bader_charge_e": 1.15, "segregation_energy_eV": 0.0}}, {"form": "in place of Mo, 3.1 Å from the plane (the tightest site)", "such_places_per_nm2": 12.74, "r²SCAN": {"site_without_the_guest": {"neighbours": "13 Mo at a mean 2.88 Å", "Voronoi_volume_A3": 15.6}, "guest_to_neighbours_A": {"Mo": [2.69, 2.76, 2.76, 2.78, 2.78, 2.8, 2.8, 2.83, 3.15, 3.16, 3.17, 3.19, 3.19, 3.29]}, "guest_Voronoi_volume_A3": 16.4, "largest_move_of_the_host_A": 0.11, "guest_Bader_charge_e": 1.18, "segregation_energy_eV": 0.07}}], "lowest_form": {"segregation_energy_eV": {"r²SCAN": -0.47, "PBEsol": -0.45, "RPBE": -0.43}, "agreement": "The methods agree on the sign. In r²SCAN, PBEsol and RPBE the boundary binds the guest. They span 0.04 eV, or 9% of the largest."}, "cohesion": {"method": "The cell is parted at the weakest cut that was found for the clean boundary (others may be as weak) by 13 Å of vacuum, with a dipole correction, and relaxed. The change in the work of separation is the guest's energy on the faces less that in its lowest form at the boundary (Rice and Wang's measure), so a positive one strengthens it and a negative one embrittles it. This is ideal brittle parting, with no plasticity, and it matters only as far as the guest gathers there. r²SCAN relaxed 2 of the potential's forms on the faces.", "lab_check": "This sort passed its lab check, of the sign of a guest's effect on cohesion in metals. Most of those measurements are loose, and the size of the change is unchecked.", "with_the_guest_in_its_lowest_form_on_or_just_under_either_face": {"form": "in place of Mo, 0.3 Å beyond the outermost plane of a face", "r²SCAN": {"site_without_the_guest": {"neighbours": "7 Mo at a mean 2.79 Å"}, "guest_off_that_site_A": 0.37, "guest_to_neighbours_A": {"Mo": [2.79, 2.79, 2.83, 2.84, 3.18, 3.18, 3.18, 3.23]}, "largest_move_of_the_host_A": 0.08, "guest_Bader_charge_e": 1.01, "change_in_work_function_eV": -0.19, "segregation_energy_eV": -1.32}, "change_in_work_of_separation_eV_per_guest": {"r²SCAN": -0.85, "PBEsol": -0.84, "RPBE": -0.73}, "at_this_coverage": {"r²SCAN": {"J_m2": -0.17, "percent_of_the_clean_work": -3.5}}, "agreement": "The methods agree on the sign. In r²SCAN, PBEsol and RPBE it lowers the work of separation of the boundary. They span 0.12 eV, or 14% of the largest."}, "with_the_guest_left_where_that_cut_finds_it": "the same form"}, "structure": {"about": "The lowest form at the boundary, relaxed in r²SCAN, in Å, from the guest outwards. The boundary is normal to z.", "cell": [[7.877, 4.982, 0.0], [-7.877, 4.982, 0.0], [0.0, 0.0, 26.391]], "atoms": "Zr 0.00 0.00 0.00; Mo 1.29 0.87 -2.22; Mo -1.29 0.87 2.22; Mo 1.22 -2.18 -1.24; Mo -1.22 -2.18 1.24; Mo 1.91 0.87 2.16; Mo -1.91 0.87 -2.16; Mo -1.99 -2.13 -1.19; Mo 1.99 -2.13 1.19; Mo 0.41 2.88 1.22; Mo -0.41 2.88 -1.22; Mo 3.19 -0.10 0.02; Mo -3.19 -0.09 -0.02; Mo -0.33 -1.12 -3.13; Mo 0.33 -1.11 3.13; Mo 2.71 2.83 -1.19; Mo -2.71 2.82 1.19; Mo 2.83 -1.12 -3.13; Mo -2.83 -1.12 3.13; Mo -0.33 1.86 -4.15; Mo 0.33 1.87 4.15; Mo -0.32 -4.12 -2.12; Mo 0.32 -4.12 2.12; Mo 3.48 -1.12 3.12; Mo -3.49 -1.13 -3.12; Mo 4.32 -2.12 -1.20; Mo -4.32 -2.12 1.20; Mo 4.42 0.86 -2.11; Mo -4.42 0.86 2.12; Mo 1.24 3.88 -3.13; Mo -1.25 3.88 3.13; Mo 1.25 -0.14 -5.13; Mo -1.25 -0.13 5.14; Mo 2.82 1.85 -4.13; Mo 1.25 -3.13 -4.14; Mo -1.25 -3.12 4.14; Mo -2.82 1.86 4.13; Mo -1.90 -0.13 -5.12; Mo 1.90 -0.13 5.12; Mo -1.91 -3.12 -4.13; Mo 1.90 -3.12 4.13; Mo 5.05 0.85 2.12; Mo -5.05 0.85 -2.12; Mo -3.48 1.85 -4.12; Mo 3.47 1.86 4.12; Mo 6.30 -0.10 0.00; Mo -6.30 -0.10 0.00; Mo -0.33 -2.12 -6.11; Mo 0.32 -2.12 6.11; Mo 4.40 -0.13 -5.11; Mo -4.40 -0.13 5.11; Mo 5.97 -1.10 -3.13; Mo -5.98 -1.10 3.13; Mo 1.24 2.86 -6.11; Mo -1.25 2.86 6.11; Mo -1.91 2.86 -6.11; Mo 1.90 2.86 6.11; Mo 2.82 -2.12 -6.11; Mo -2.83 -2.12 6.11; Mo -0.33 0.86 -7.12; Mo 0.33 0.86 7.12; Mo -5.05 -0.13 -5.11; Mo 5.05 -0.13 5.11; Mo 3.47 -2.12 6.11; Mo -3.48 -2.12 -6.11; Mo 2.82 0.86 -7.11; Mo -2.83 0.87 7.11; Mo 3.47 0.87 7.11; Mo -3.48 0.87 -7.11; Mo 1.25 -1.13 -8.11; Mo -1.25 -1.13 8.11; Mo 1.25 -4.12 -7.11; Mo -1.25 -4.12 7.12; Mo -1.91 -1.13 -8.10; Mo 1.90 -1.13 8.11; Mo -0.33 3.86 -8.10; Mo 0.33 3.86 8.11; Mo 7.55 -0.12 -5.11; Mo -7.55 -0.12 5.12; Mo 4.40 -1.13 -8.10; Mo -4.40 -1.13 8.11; Mo 5.97 0.86 -7.11; Mo -5.98 0.86 7.11; Mo 1.25 1.87 -9.09; Mo -1.25 1.87 9.09; Mo -1.91 1.87 -9.09; Mo 1.90 1.87 9.09; Mo -0.33 -3.11 -9.09; Mo 0.33 -3.11 9.09; Mo -5.06 -1.13 -8.10; Mo 5.05 -1.13 8.11; Mo 2.82 -3.11 -9.09; Mo -2.82 -3.11 9.09; Mo -0.34 -0.14 -10.09; Mo 0.33 -0.14 10.09; Mo 4.40 1.87 -9.09; Mo -4.40 1.87 9.09; Mo 2.81 -0.14 -10.09; Mo -2.82 -0.14 10.09; Mo -3.49 -0.14 -10.09; Mo 3.48 -0.14 10.09; Mo 1.26 -2.11 -11.09; Mo -1.26 -2.11 11.09; Mo -1.89 -2.11 -11.09; Mo 1.89 -2.11 11.09; Mo -0.32 2.87 -11.09; Mo 0.32 2.87 11.09; Mo 5.96 -0.14 -10.09; Mo -5.97 -0.14 10.09; Mo 2.83 2.87 -11.09; Mo -2.84 2.87 11.09; Mo 6.64 -0.14 10.09; Mo -6.64 -0.14 -10.09; Mo 1.15 0.88 -12.00; Mo -1.15 0.88 12.00; Mo 4.41 -2.11 -11.09; Mo -4.41 -2.11 11.09; Mo -2.00 0.88 -12.00; Mo 2.00 0.88 12.00; Mo -0.42 -4.11 -12.00; Mo 0.42 -4.11 12.00; Mo 4.30 0.88 -12.00; Mo -4.31 0.88 12.00; Mo -5.15 0.88 -12.00; Mo 5.15 0.88 12.00; Mo 0.00 -1.16 -13.20; Mo 3.15 -1.16 -13.20; Mo -3.15 -1.16 -13.20; Mo 1.57 3.82 -13.20; Mo -1.58 3.82 -13.20"}, "run_times": ["relaxations with the learned potential PET-MAD, which propose the guest's sites, 3 runs (128 to 130 atoms): 65 to 162 s each on 16 vCPUs (AMD EPYC, Intel Xeon).", "r²SCAN relaxation, 11 runs (128 to 130 atoms): 177 to 1,469 s each on 8 vCPUs (AMD EPYC, Intel Xeon).", "r²SCAN single point, with a search for lower electronic states, in the DFT code, 7 runs (128 to 130 atoms): 340 to 1,100 s each on 16 vCPUs (AMD EPYC, Intel Xeon).", "PBEsol stresses of the perfect crystal, for its lattice, in the DFT code (1 atoms): 5 s on 16 vCPUs (AMD EPYC).", "PBEsol single point, with a search for lower electronic states, in the DFT code, 3 runs (128 to 130 atoms): 144 to 279 s each on 16 vCPUs (AMD EPYC).", "RPBE stresses of the perfect crystal, for its lattice, in the DFT code (1 atoms): 4 s on 16 vCPUs (AMD EPYC).", "RPBE single point, with a search for lower electronic states, in the DFT code, 3 runs (128 to 130 atoms): 100 to 261 s each on 16 vCPUs (AMD EPYC, Intel Xeon).", "PBEsol single point, with a search for lower electronic states, in the DFT code, 2 runs (130 atoms): 26 to 28 s each on one H100.", "RPBE single point, with a search for lower electronic states, in the DFT code, 2 runs (130 atoms): 21 to 27 s each on one H100.", "r²SCAN relaxation, 3 runs (130 atoms): 18 to 22 s each on one H100.", "r²SCAN single point, with a search for lower electronic states, in the DFT code (130 atoms): 69 s on one H200.", "r²SCAN single point, with a search for lower electronic states, in the DFT code (130 atoms): 85 s on one H100.", "PBEsol single point, with a search for lower electronic states, in the DFT code (130 atoms): 28 s on one H200.", "RPBE single point, with a search for lower electronic states, in the DFT code (130 atoms): 28 s on one H200."]}